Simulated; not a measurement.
{"property": "binding of a point defect to a dislocation", "host": "Nb", "host_structure": "bcc", "dislocation": "1/2⟨111⟩ screw dislocation", "burgers_vector": "1/2⟨111⟩, 2.83 Å long", "line": "⟨111⟩", "defect": "V in place of Nb", "series": ["Substitutes for Nb, and its vacancy, at the 1/2⟨111⟩ screw dislocation in Nb, by defect", "V in place of Nb at the dislocations of Nb, by dislocation", "Substitutional V at the 1/2⟨111⟩ screw dislocation in bcc elements, by host"], "definition": "The defect's energy in the perfect crystal less that at its best place found at the core, each over the same cell without it, so that a positive value means attraction. The defect is defined by the atoms added and removed, and may take any shape.", "cell": "A periodic cell of 405 atoms, 8.5 Å long along the line, has two straight dislocations of opposite sign. Each lies 20 Å from the nearest other, and the cell was strained to cancel its mean normal stresses across the line, which leaves shear stresses of up to 0.1 GPa. One dislocation takes the defect.", "method": "Plane-wave PAW DFT in our DFT code, at 0 K, with no vibrations or spin–orbit coupling. Every run has a cutoff of 330 eV (the middle of its fade, and below the program's default for many elements) and Gaussian smearing of 0.25 eV. PBEsol relaxed the structures, at its own lattice. The values in r²SCAN and RPBE are single points on those, scaled to each one's own volume. Each supercell's energy follows our DFT code's search for lower electronic states, magnetic ones included. The reference is a perfect supercell of 216 atoms with the same length along the line. Forces are under 0.02 eV/Å, with the atoms over 11 Å across the line from the defect held, on a 1×1×2 k-mesh that is shifted by a quarter step. Half-shifted meshes of 2×2×7 and 3×3×7 in the two cells, run from the same moments with no new search, change PBEsol's binding by +0.01 eV, which is added to each method's value. They also decide between places within 0.08 eV.", "search": "At the core the learned potential PET-OMat made 31 relaxations, from unlike sites and from random leaps. DFT relaxed 5 structures: the lowest of those and some sites picked for their strain or bonding. The perfect crystal was searched likewise, with 1 in DFT.", "known_errors": "This kind of calculation narrowly missed its check against measurements. r²SCAN gave 9 of 13 bindings within a factor of 1.5 (median error 18%), while H in Al, N in Fe, O in Ta and Ag in Al were 36 to 70% too weak. Differences between like cases had 13 of 16 signs right, but a median error of 53%, where 50% was allowed. That covers only the hosts Al, Fe, Ni, Cu, Ag, Ta and W. In a test with embedded-atom potentials, this cell bound a vacancy 1% more strongly in W and 7% more strongly in Fe than a cell over twice as wide. In 5 DFT repeats, a line at least half as long again changed the binding by 0.015 eV (3%) on average. In 11 random cases, a search twice as wide and from another seed changed none by over 0.03 eV (3%). On nine bindings in Al, Cu, Mo and W, eight of them in smaller cells, r²SCAN in VASP differed by 0.012 eV (2%) on average, and by at most 0.035 eV (9%). On 27 in Al, Nb and Ta it differed by 0.029 eV (4%) on average, and most for Fe, whose moments differed too: by 0.12 eV (14%) in Ta, and by 0.23 eV in Nb, where our DFT code found no binding. In 58 tests of r²SCAN, PBEsol and RPBE on small cells, these settings gave forces within 0.5% of those at 600 eV with the default cores.", "doubts": ["Some of these results are doubtful; see the notes after them."], "binding_energy_eV": {"PBEsol": 0.04, "r²SCAN": -0.02, "RPBE": 0.04}, "agreement": "At least one is within 0.03 eV of zero, so the sign is unsure. They span 0.06 eV, or 180% of their mean size.", "by_place": {"about": "PBEsol's binding at each unlike place that it relaxed, on the relaxations' mesh, plus the finer meshes' change of the best place's binding. So the other rows can be 0.1 eV off.", "columns": ["x from the core's middle (Å)", "y", "the clean site's volume (% over the crystal's)", "nearest atoms", "binding (eV)"], "rows": [[-2.6, 1.8, 0.8, "12 Nb at 2.67–3.26 Å", 0.04], [1.5, 8.8, -0.6, "14 Nb at 2.67–3.31 Å", 0.03], [0.2, 1.8, 2.7, "12 Nb at 2.67–3.32 Å", 0.02], [-1.2, -0.6, 2.8, "11 Nb at 2.66–3.28 Å", 0.01], [9.7, -9.7, 0.1, "14 Nb at 2.76–3.25 Å", 0.01, "between the dislocations"]]}, "structures_in_PBEsol": {"about": "Of the main states. Atoms are given in Å from the guest, with z along the line, and at the core y normal to {110}. The crystal's nearest neighbours are 2.83 Å apart. A Löwdin charge depends on its basis, and suits only a comparison of the two places.", "clean_core": {"atoms_unlike_the_crystal's_by_common_neighbour_analysis_in_2.83_ang_of_line": {"other": 3}}, "at_the_core": {"ang_from_the_core's_middle": 3.1, "clean_site's_Voronoi_volume_percent_over_the_crystal's": 0.8, "nearest_atoms": "12 Nb at 2.67–3.26 Å", "ang_off_its_site": 0.05, "host_atoms_that_moved_over_0.3_bonds": 0, "Lowdin_charge_e": 0.35, "moment_added_to_the_cell_muB": 0.0, "atoms": ["V 0.00 0.00 0.00", "Nb -2.55 -0.04 -0.81", "Nb -1.19 2.27 0.83", "Nb 2.66 -0.04 0.47", "Nb 1.34 -2.32 -0.43", "Nb 0.05 -0.04 -2.79", "Nb 0.05 -0.03 2.79", "Nb 1.41 2.29 -1.25", "Nb -1.31 -2.35 1.27", "Nb -1.31 -2.35 -1.54", "Nb 1.41 2.30 1.56", "Nb -1.20 2.29 -1.99", "Nb -2.57 -0.04 2.01", "Nb 2.75 -0.03 -2.37", "Nb 1.38 -2.40 2.41"]}, "in_the_perfect_crystal": {"nearest_atoms": "14 Nb at 2.79–3.24 Å", "ang_off_its_site": 0.0, "host_atoms_that_moved_over_0.3_bonds": 0, "Lowdin_charge_e": 0.37, "moment_added_to_the_cell_muB": 0.0, "atoms": ["V 0.00 0.00 0.00", "Nb -1.31 -2.28 0.93", "Nb -2.63 0.00 -0.93", "Nb 1.31 2.28 -0.93", "Nb 1.32 -2.28 -0.93", "Nb 2.63 0.00 0.93", "Nb -1.31 2.28 0.93", "Nb 0.00 0.00 -2.80", "Nb 0.00 0.00 2.80", "Nb -1.32 -2.29 -1.87", "Nb 1.32 -2.29 1.87", "Nb -2.64 0.00 1.87", "Nb 2.65 0.00 -1.87", "Nb -1.32 2.29 -1.87", "Nb 1.32 2.29 1.87"]}}, "notes_on_the_results": {"doubts": ["The defect's moment in the perfect crystal is 1.7 μB in r²SCAN, but its structure was relaxed with 0.0."]}, "run_times": ["PBEsol relaxation of the host alone in the dipole's cell, with a search for lower electronic states, in our DFT code (405 atoms): 86 s on one H200.", "a search of a defect's sites and shapes, with the learned potential PET-OMat, 2 runs (216 to 405 atoms): 65 s each on 16 vCPUs (Intel Xeon).", "PBEsol relaxation of the defect in the dipole's cell, with a search for lower electronic states, in our DFT code, 5 runs (405 atoms): 90 to 95 s each on one H100.", "PBEsol single point of the host alone in the dipole's cell, on a finer mesh, in our DFT code (405 atoms): 27 s on one H200.", "PBEsol single point of the defect in the dipole's cell, on a finer mesh, in our DFT code, 3 runs (405 atoms): 32 s each on one H100.", "r²SCAN single point of the defect in the dipole's cell, with a search for lower electronic states, in our DFT code (405 atoms): 151 s on one H100.", "r²SCAN single point of the host alone in the dipole's cell, with a search for lower electronic states, in our DFT code (405 atoms): 124 s on one H100.", "RPBE single point of the defect in the dipole's cell, with a search for lower electronic states, in our DFT code (405 atoms): 86 s on one H100.", "RPBE single point of the host alone in the dipole's cell, with a search for lower electronic states, in our DFT code (405 atoms): 76 s on one H200.", "PBEsol relaxation of the host alone in the perfect supercell, with a search for lower electronic states, in our DFT code (216 atoms): 707 s on 16 vCPUs (AMD EPYC).", "PBEsol relaxation of the defect in the perfect supercell, with a search for lower electronic states, in our DFT code (216 atoms): 31 s on one H100.", "PBEsol single point of the host alone in the perfect supercell, on a finer mesh, in our DFT code (216 atoms): 22 s on one H200.", "PBEsol single point of the defect in the perfect supercell, on a finer mesh, in our DFT code (216 atoms): 22 s on one H100.", "r²SCAN single point of the defect in the perfect supercell, with a search for lower electronic states, in our DFT code (216 atoms): 45 s on one H100.", "r²SCAN single point of the host alone in the perfect supercell, with a search for lower electronic states, in our DFT code (216 atoms): 1,597 s on 16 vCPUs (AMD EPYC).", "RPBE single point of the defect in the perfect supercell, with a search for lower electronic states, in our DFT code (216 atoms): 34 s on one H100.", "RPBE single point of the host alone in the perfect supercell, with a search for lower electronic states, in our DFT code (216 atoms): 891 s on 16 vCPUs (AMD EPYC)."]}